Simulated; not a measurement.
{"series": "Core-level shifts of the host's atoms around a guest on a site of Al next to a vacancy of Al in wurtzite AlN", "what_changes": "the guest and the charge, and with them at times the shape or the kind of site", "about": "These values are gathered from the members' own records, and the series may have further members that aren't given here. A pair of members is compared in the methods that have both. The methods disagree on it if two put it in opposite orders, each by more than any stated margin, and it's otherwise too close to tell if one is within that margin. Signs are counted likewise. A percentage is null where the mean size is within the margin. Agreement between methods doesn't show that they're right.", "quantities": [{"quantity": "the N 1s shift of any N that is bonded to H, or else of the defect's own N, or else of the one whose bonds it changes most, or if our count of bonds finds none, of the one within 5.5 Å that has the largest initial-state shift, against its own site in the perfect crystal (or, if it's on none, the mean of the sites), in eV", "methods_and_checks": ["Each is a ΔSCF shift in VASP, with a whole core hole, on r²SCAN's structure in a cell of 160 sites, and is positive for a higher binding energy. A small v is a vacancy. This method missed its lab check: r²SCAN's shifts of hosts' atoms were a mean 56% off those measured for the same bonds at surfaces, at interfaces and in films, mostly too large at charged defects and too small at neutral ones, and its shifts of guests were 89% off. That of Si–H in silicon had the wrong sign, and no metal's line was checked."], "members": [{"member": "B_Al–v_Al(-3)", "note": "The N is on or near a site of its own, 1.5 Å from the nearest part of the defect, and has 1 B at 1.50 Å and 2 Al at 1.84 to 1.85 Å.", "r²SCAN": -2.5, "HSE06": -2.54, "PBEsol": -2.41}, {"member": "Ga_Al–v_Al(-3)", "note": "The N is on or near a site of its own, 1.9 Å from the nearest part of the defect, and has 2 Al at 1.78 Å and 1 Ga at 1.85 Å.", "r²SCAN": -2.85, "HSE06": -2.89, "PBEsol": -2.73}, {"member": "Ge_Al–v_Al(-2)", "note": "The N is on or near a site of its own, 1.8 Å from the nearest part of the defect, and has 1 Ge at 1.79 Å and 2 Al at 1.82 Å.", "r²SCAN": -1.55, "HSE06": -1.57, "PBEsol": -1.49}, {"member": "Hf_Al–v_Al(-2)", "note": "The N is on or near a site of its own, 1.9 Å from the nearest part of the defect, and has 2 Al at 1.80 Å and 1 Hf at 1.93 Å.", "r²SCAN": -2.09, "HSE06": -2.1, "PBEsol": -1.99}, {"member": "Sc_Al–v_Al(-3)", "note": "The N is on or near a site of its own, 1.9 Å from the nearest part of the defect, and has 3 Al at 1.78 to 2.32 Å and 1 Sc at 1.94 Å.", "r²SCAN": -2.88, "HSE06": -2.91, "PBEsol": -2.75}, {"member": "Si_Al–v_Al(-2)", "note": "The N is on or near a site of its own, 1.7 Å from the nearest part of the defect, and has 1 Si at 1.68 Å and 2 Al at 1.83 to 1.84 Å.", "r²SCAN": -1.59, "HSE06": -1.61, "PBEsol": -1.54}, {"member": "Y_Al–v_Al(-3)", "note": "The N is on or near a site of its own, 2.1 Å from the nearest part of the defect, and has 3 Al at 1.77 to 2.13 Å and 1 Y at 2.08 Å.", "r²SCAN": -2.97, "HSE06": -2.99, "PBEsol": -2.84}, {"member": "Zr_Al–v_Al(-2)", "note": "The N is on or near a site of its own, 1.9 Å from the nearest part of the defect, and has 2 Al at 1.80 Å and 1 Zr at 1.93 Å.", "r²SCAN": -2.06, "HSE06": -2.08, "PBEsol": -1.96}], "agreement": {"margin": 0.1, "all methods": {"on_each_member's_sign": {"agree": 8, "disagree": 0}, "on_each_pair's_order": {"agree": 23, "disagree": 0, "too_close_to_tell": 5}}, "HSE06 against r²SCAN": {"on_each_member's_sign": {"agree": 8, "disagree": 0}, "on_each_pair's_order": {"agree": 23, "disagree": 0, "too_close_to_tell": 5}, "mean_difference": -0.025, "mean_absolute_difference_as_percent_of_the_mean_size": 1.1, "mean_absolute_difference_in_changes_between_members_as_percent_of_their_mean_size": 1.8}, "PBEsol against r²SCAN": {"on_each_member's_sign": {"agree": 8, "disagree": 0}, "on_each_pair's_order": {"agree": 24, "disagree": 0, "too_close_to_tell": 4}, "mean_difference": 0.0975, "mean_absolute_difference_as_percent_of_the_mean_size": 4.2, "mean_absolute_difference_in_changes_between_members_as_percent_of_their_mean_size": 5.2}}}]}